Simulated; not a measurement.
{"formula": "Ba4Bi3SbO12", "space_group": "C2/m", "property": "Seebeck coefficient against doping and temperature", "of": {"carriers": "electrons"}, "method": {"name": "Boltzmann equation at a constant relaxation time, on HSE06's bands with spin–orbit coupling, as our own script fitted them to its levels and r²SCAN's", "program": "The DFT code and BoltzTraP2 26.3.1", "known_error": "In our tests on 16 doped crystals with gaps under 1 eV in r²SCAN, it missed 66 measured coefficients by 20 μV/K in the median, and nine in ten by under 70. Our checks add no k-points between the lines that a note describes, so a value can occasionally be off by several times what they show, above all where many bands cross near an edge, as in a supercell."}, "notes": ["Each mass is that of one parabolic band with as many electrons and the same conductivity or Seebeck coefficient.", "The values without an axis are for grains of all orientations side by side. In so low a symmetry the axes are the conductivity's principal ones, which are found anew at each doping and temperature.", "While one sign of carrier conducts, the coefficient depends on how the relaxation time changes with energy, and not on its length. The second set of values has scattering in proportion to the density of states, which in doped crystals missed measurements by more, nearly always falling short, and sometimes had the wrong sign.", "Doping only moves the Fermi level in the static crystal's bands, which is crude at 10²¹ per cm³. Phonon drag and polarons are left out, and whether the crystal can be so doped or so heated isn't calculated."], "values": {"net_doping_per_cm3": [1e+18, 1e+19, 1e+20, 1e+21], "seebeck_coefficient_microvolt_per_K": {"300 K": [-404, -220, -109, -34], "600 K": [-547, -354, -189, -61], "900 K": [-621, -427, -241, -80]}, "seebeck_coefficient_with_scattering_by_density_of_states_microvolt_per_K": {"300 K": [-334, -147, -24, 12], "600 K": [-435, -241, -80, 5], "900 K": [-509, -313, -133, -8]}, "seebeck_coefficient_by_axis_microvolt_per_K": {"best conducting": {"300 K": [-400, -215, -100, -34], "600 K": [-536, -343, -179, -59], "900 K": [-612, -417, -233, -77]}, "second": {"300 K": [-406, -222, -115, -35], "600 K": [-555, -362, -194, -63], "900 K": [-628, -434, -248, -83]}, "third": {"300 K": [-409, -226, -116, -32], "600 K": [-555, -362, -196, -59], "900 K": [-626, -432, -244, -79]}}, "conductivity_over_relaxation_time_1e18_per_ohm_m_s": {"300 K": [0.063, 0.62, 5.8, 38], "600 K": [0.056, 0.55, 5.1, 33], "900 K": [0.046, 0.45, 4.3, 28]}, "conductivity_over_relaxation_time_by_axis_1e18_per_ohm_m_s": {"best conducting": {"300 K": [0.084, 0.82, 7.0, 41], "600 K": [0.069, 0.68, 6.0, 36], "900 K": [0.054, 0.53, 4.9, 31]}, "second": {"300 K": [0.054, 0.53, 5.2, 37], "600 K": [0.049, 0.49, 4.7, 32], "900 K": [0.042, 0.42, 4.0, 28]}, "third": {"300 K": [0.053, 0.52, 5.1, 36], "600 K": [0.049, 0.49, 4.7, 31], "900 K": [0.042, 0.41, 3.9, 26]}}, "undoped_seebeck_coefficient_microvolt_per_K": {"600 K": -125, "900 K": -18}, "undoped_seebeck_coefficient_with_scattering_by_density_of_states_microvolt_per_K": {"600 K": -926, "900 K": -522}, "undoped_seebeck_coefficient_by_axis_microvolt_per_K": {"best conducting": {"600 K": -57, "900 K": 27}, "second": {"600 K": 116, "900 K": 107}, "third": {"600 K": -544, "900 K": -239}}, "undoped_conductivity_over_relaxation_time_1e18_per_ohm_m_s": {"600 K": 2.2e-05, "900 K": 0.003}, "undoped_conductivity_over_relaxation_time_by_axis_1e18_per_ohm_m_s": {"best conducting": {"600 K": 2.5e-05, "900 K": 0.0034}, "second": {"600 K": 2.3e-05, "900 K": 0.0032}, "third": {"600 K": 1.7e-05, "900 K": 0.0025}}, "undoped_carriers_of_each_sign_per_cm3": {"600 K": 220000000000000.0, "900 K": 3.5e+16}, "fermi_level_above_the_conduction_band_bottom_eV": {"300 K": [-0.05, 0.02, 0.13, 0.34], "600 K": [-0.18, -0.05, 0.09, 0.32], "900 K": [-0.34, -0.16, 0.03, 0.29]}, "conductivity_mass_in_electron_masses": {"300 K": [0.45, 0.45, 0.49, 0.75], "600 K": [0.5, 0.51, 0.55, 0.85], "900 K": [0.62, 0.62, 0.66, 1.0]}, "seebeck_mass_in_electron_masses": {"300 K": [0.5, 0.53, 0.86, 1.1], "600 K": [0.76, 0.78, 0.94, 1.0], "900 K": [0.91, 0.92, 0.98, 0.92]}, "highest_power_factor_over_relaxation_time_1e10_W_per_m_K2_s": {"300 K": 8.0, "600 K": 22, "900 K": 30}, "doping_at_that_power_factor_per_cm3": {"300 K": 2e+20, "600 K": 3e+20, "900 K": 3e+20}, "seebeck_coefficient_at_that_power_factor_microvolt_per_K": {"300 K": -82, "600 K": -131, "900 K": -164}, "with_a_coefficient_of_at_least_100_microvolt_per_K": {"highest_power_factor_over_relaxation_time_1e10_W_per_m_K2_s": {"300 K": 7.4}, "doping_at_that_power_factor_per_cm3": {"300 K": 1e+20}, "seebeck_coefficient_at_that_power_factor_microvolt_per_K": {"300 K": -100}}, "gap_of_these_bands_eV": 1.33}, "structure": {"cell": {"a": 10.55, "b": 6.095, "c": 10.618, "beta": 108.92}, "sites": [["Ba", "4i", 0.1297, 0, 0.3831], ["Ba", "4i", 0.3763, 0, 0.1275], ["Bi", "2a", 0, 0, 0], ["Bi", "4i", 0.2473, 0, 0.7482], ["Sb", "2d", 0, 0.5, 0.5], ["O", "4i", 0.0832, 0, 0.843], ["O", "4i", 0.4129, 0, 0.6421], ["O", "8j", 0.1295, 0.2682, 0.5986], ["O", "8j", 0.139, 0.2436, 0.1005]], "relaxed_in": "r²SCAN", "starting_structure": "a guess, made by putting other elements into another crystal's structure, and relaxing or resizing it with learned potentials"}, "ground_state": {"method": "r²SCAN", "program": "dft", "energy_above_hull_meV_per_atom": 2, "magnetic_order": "none"}, "notes_on_the_results": {"notes": ["The bands are r²SCAN's, corrected by a fit to HSE06's own levels at 36 k-points. Near the edges the fit misses a point that is left out of it by about 2 meV, on average.", "The bands have a gap of 1.33 eV, against a gap of 0.89 eV in r²SCAN with spin–orbit coupling.", "Within 0.3 eV of their bottom, the conduction bands have minima at the zone-boundary point k = (1, 0, 0) (one valley), at Γ (one valley, 0.09 eV higher) and at the zone-boundary point k = (0.5, 0.5, −0.5) (2 valleys, 0.14 eV higher). Here k is in the reciprocal axes of the conventional cell. Valleys with a barrier of under 15 meV between them count as one. Where two bands cross, the interpolation can make the crossing look like a valley.", "The sums count the calculated bands' states within 1.2 eV of the band edges, with BoltzTraP2's limit on the Fermi function's argument (fd._FD_XMAX) set to 60. For the second set, our script finds the mean squared velocity at each energy in bins of 0.005 meV, on up to eight randomly shifted k-meshes.", "BoltzTraP2 interpolated the bands from 1,126 k-points that symmetry leaves distinct, and misses further points near the edges by about 1 meV. The crystal's lattice planes lie up to 10.0 Å apart, so each k-point near a band edge was put on a line of 12 across the zone, at right angles to those planes. As a check, the sums were repeated with lines of half as many, and with a Fourier series that is smoother from one line to the next, each time with other random shifts. That changes the given tables of Seebeck coefficients and conductivities by 3% or less, with a coefficient's size taken as at least 86 μV/K and at most 500.", "The undoped values hang on the gap, and the coefficient above all on the assumption that electrons and holes have the same relaxation time. At 600 and 900 K they hold only for a perfect crystal, since a real one's defects can outnumber so few carriers. At 300 K so few carriers cross the gap that they aren't given.", "The highest power factor is sought among the dopings of 10¹⁷ to 10²¹ per cm³ that give the coefficient the carriers' own sign, and leave the Fermi level within 0.5 eV of the gap. At 300 K its coefficient is under 100 μV/K in size, so the carriers' own conduction of heat would leave a poor thermoelectric.", "The remaining notes are on the crystal's structure and ground state.", "At its size, the gap in r²SCAN is typically 20 to 40% too narrow, by our tests, and can be under half the real one."]}, "run_times": {"this_property": ["r²SCAN+SOC single point with band energies, 9 runs (20 atoms, 64 k-points): from 17 s (bands at 6 k-points) to 66 s (bands at 68 k-points) on 16 vCPUs (AMD EPYC), summing to 7.4 min.", "Gaussian-process model of a hybrid's correction to the bands, 3 runs: 1 to 2 s each on 4 vCPUs (AMD EPYC), summing to 4 s.", "HSE06+SOC single point with band energies, 3 runs (20 atoms, 15 k-points, light settings): from 70 s (bands at 9 k-points) to 86 s (bands at 12 k-points) on 32 vCPUs (AMD EPYC), summing to 4.0 min.", "r²SCAN+SOC single point with band energies, 8 runs (20 atoms, 64 k-points): from 69 s to 6.0 min (both of those: bands at 82 k-points) on 16 vCPUs (Intel Xeon), summing to 25 min.", "BoltzTraP2, band interpolation and Boltzmann transport, 3 runs (20 atoms, 3 bands): from 8 s (1,126 irreducible k-points) to 10 s (979 irreducible k-points) on 4 vCPUs (AMD EPYC), summing to 27 s.", "BoltzTraP2, band interpolation and search for valleys (20 atoms, 3 bands, 473 irreducible k-points): 5 s on 4 vCPUs (AMD EPYC).", "Together these used 11 vCPU-hours."]}}